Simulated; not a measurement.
{"formula": "LaAuAs2", "space_group": "Pnma", "property": "Bader charges", "method": {"name": "r²SCAN, with Bader's analysis of the density", "program": "our DFT code", "known_error": "In our tests on over 100 crystals, our DFT code's and VASP's mean charges of an element differed by 0.01 e in the median, and by about 0.3 e at most, in perchlorates, where our DFT code's match a calculation with all the electrons."}, "notes": ["Sites are numbered by element in the order of the structure's list, and are given only where an element's atoms differ by 0.05 e or more.", "A Bader charge is not an oxidation state: in a salt it's usually smaller, and in an alloy it also counts how the atoms share the space.", "Our own script averages the atoms' charges, and gives any maximum of the density on a bond between two like atoms of a non-metal or metalloid to those atoms.", "Electrons between the atoms, as in an electride, count as an atom's unless the density has a maximum there.", "The values leave out spin–orbit coupling."], "structure": {"cell": {"a": 21.034, "b": 4.111, "c": 4.224}, "sites": [["La", "4c", 0.1185, 0.25, 0.2169], ["Au", "4c", 0.2471, 0.25, 0.68], ["As", "4c", 0.0028, 0.25, 0.6856], ["As", "4c", 0.3369, 0.25, 0.2244]], "relaxed_in": "r²SCAN", "starting_structure": "a guess, made by putting other elements into another crystal's structure, and relaxing or resizing it with learned potentials"}, "values": {"mean_charges_e": {"La": 1.63, "Au": -0.3, "As": -0.66}, "charges_of_unlike_sites_e": {"As1": -0.6, "As2": -0.73}, "mean_basin_volumes_Å3": {"La": 21.4, "Au": 20.4, "As": 24.8}}, "ground_state": {"method": "r²SCAN", "program": "our DFT code", "energy_above_hull_meV_per_atom": 10, "magnetic_order": "none"}, "run_times": {"this_property": ["Our DFT code, r²SCAN single point with Bader charges (16 atoms, 240 k-points): 33 s on 16 vCPUs (AMD EPYC)."]}}